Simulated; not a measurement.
{"property": "migration barrier, by several methods", "host": "Ge", "host_structure": "diamond-cubic", "defect": "interstitial B", "charge": 1, "unpaired_electrons": 0, "definition": "The highest point of the lowest path that was found on which the guest can travel without end in at least one direction, counted from the defect's lowest form (a form is a relaxed local minimum), at a fixed charge and spin. As for diffusion in equilibrium, the path needn't pass through that form, though a guest that starts there has to get out of it first. The guest may take a host atom's site while that atom stays beside it (within 3.3 Å for the lowest form, unless the path has a lower one, and about 4.7 Å on the way, or 0.3 Å more in the larger cell). It leaves out the energy to form the defect, and any trapping at others. That path is r²SCAN's, for travel in all three dimensions. A rough first look in r²SCAN tried the charges +3, +1 and −1, and set aside +3, for which it had no lowest form that held its carriers. This one was taken as the lowest of the rest over part of the gap. It needn't be the stable one at a given Fermi level.", "in_every_method": "The structures are r²SCAN's, in fixed supercells on the host's r²SCAN lattice, and the other methods' values are at those. A method shares the doubts of those that it builds on. There is no zero-point, thermal or spin–orbit term, and the two functionals have no added dispersion term. The values are for supercells with no spin polarisation, and a state with opposite moments on two parts of the defect can be lower. A charged cell has a uniform background, and no correction, which would nearly cancel in a barrier.", "check_against_measurements": "The measured barriers were of guests and vacancies, mostly in silicon, all under 2.1 eV, and none of a halogen. RPA+ and CCSD(T) came no nearer than r²SCAN. The search can miss a lower form or path, which no later method would mend, and a measured barrier can include trapping or be along a harder direction.", "methods": [{"method": "r²SCAN", "program": "dft", "how": "Plane-wave PAW DFT, on the host's r²SCAN lattice, with the supercell fixed and all atoms free. Forms were relaxed from many starts and joined by climbing-image elastic bands, in r²SCAN at 420 eV, in 64 sites with 2×2×2 k-points. The search then went on from its low forms and hops in 216 sites with one mean-value k-point. In all it took 82 relaxations and 56 bands in r²SCAN. r²SCAN's barrier is from single points on the deciding structures, at 520 eV with 2×2×2 k-points. Those runs were made earlier, and aren't among the times below.", "known_error": "It missed 20 measured barriers in covalent semiconductors by 0.11 eV on average (at worst 0.75 too low).", "barrier_eV": 0.54}, {"method": "HSE06", "program": "dft", "how": "r²SCAN's value, plus the change from r²SCAN to HSE06 in self-consistent single points, in 64 sites at 520 eV with 2×2×2 k-points.", "known_error": "It missed 20 measured barriers in covalent semiconductors by 0.14 eV on average (at worst 0.76 too low).", "barrier_eV": 0.52}, {"method": "RPA+ on r²SCAN's orbitals", "program": "dft", "how": "r²SCAN's value, plus the change from r²SCAN to exact exchange with random-phase correlation and a local short-range correction, evaluated once on r²SCAN's orbitals. That is for the whole cell of 64 sites at 500 eV, without the cores' correlation, at the one k-point (½, ½, 0).", "known_error": "It missed 19 measured barriers in covalent semiconductors by 0.11 eV on average (at worst 0.78 too low). Another k-point moved its change by up to 0.24 eV in a test with a small gap, and by 0.03 or less in four others.", "barrier_eV": 0.43, "each_run_with_its_scf": ["32.6 minutes on 32 vCPUs, with 25 GiB", "32.4 minutes on 32 vCPUs, with 26 GiB"]}, {"method": "RPA+ on HSE06's orbitals", "program": "dft", "how": "HSE06's value, plus the change from HSE06 to exact exchange with random-phase correlation and a local short-range correction, evaluated once on HSE06's orbitals. That is for the whole cell of 64 sites at 500 eV, without the cores' correlation, at the one k-point (½, ½, 0).", "known_error": "It missed 20 measured barriers in covalent semiconductors by 0.11 eV on average (at worst 0.77 too low). Other k-points moved its change by up to 0.05 eV in five hops in Si and Ge.", "doubts": ["Some of these results are doubtful; see the notes after them."], "barrier_eV": 0.42, "each_run_with_its_scf": ["41.0 minutes on 32 vCPUs, with 33 GiB", "43.2 minutes on 32 vCPUs, with 33 GiB"], "notes_on_the_results": {"doubts": ["The program warned of gap_may_close, as given below."]}}, {"method": "CCSD(T) embedded in RPA+", "program": "dft", "how": "The value in RPA+ on HSE06's orbitals, plus the change when coupled cluster with singles, doubles and perturbative triples replaces it for 52 electrons on and around 1 B and 3 Ge, in the same cell and at the same k-point. It keeps about 8 to 11 virtual natural orbitals for each occupied one, with an MP2 correction for more. The rest of the crystal stays in RPA+.", "known_error": "It missed 20 measured barriers in covalent semiconductors by 0.11 eV on average (at worst 0.73 too low). A larger region or more virtual orbitals moved it by up to 0.03 eV in five simple closed-shell hops.", "doubts": ["Some of these results are doubtful; see the notes after them."], "barrier_eV": 0.45, "each_run_with_its_scf_and_rpa": ["84.2 minutes on 32 vCPUs, with 39 GiB", "87.9 minutes on 32 vCPUs, with 39 GiB"], "notes_on_the_results": {"doubts": ["The program warned of gap_may_close, as given below."]}}], "warnings_in_those_runs": {"gap_may_close": "In an SCF for embedding: The band gap may be spurious or overestimated because this calculation uses exact exchange with too few k-points.", "correlation_precision": "With these settings, the correlated method runs partly below double precision."}, "structures": {"about": "r²SCAN's places in the smaller cell, in Å, of the atoms near the change, at the minimum and then at the saddle, where like atoms are paired by nearness. The saddle needn't lie beside the minimum, so the arrows needn't show a single hop, and an atom's periodic image may be nearer to the guest than the place that is shown. A star marks CCSD(T)'s region.", "unit_cell_ang": [[5.675, 0.0, 0.0], [0.0, 5.675, 0.0], [0.0, 0.0, 5.675]], "supercell_ang": [[0.0, -11.35, 0.0], [-11.35, 0.0, 0.0], [0.0, 0.0, -11.35]], "atoms": ["B* 0.00 0.00 0.00 → -0.67 -0.39 0.38", "Ge* -1.92 0.00 -0.01 → -1.78 0.73 -0.73", "Ge* 0.60 -1.37 1.37 → 0.47 -1.53 1.53", "Ge* 0.60 1.37 -1.37 → 0.46 1.52 -1.52", "Ge -2.76 -1.58 -1.58 → -2.58 -1.52 -1.52", "Ge -2.75 1.57 1.57 → -2.58 1.52 1.51", "Ge -4.00 0.03 -2.93 → -3.96 -0.02 -2.91", "Ge -1.02 2.74 -2.74 → -1.04 2.91 -2.91", "Ge -4.00 2.92 -0.03 → -3.96 2.91 0.02"]}, "run_times": ["r²SCAN single point, in the DFT code, 2 runs (65 atoms): 26 to 28 s each on 16 vCPUs (AMD EPYC).", "HSE06 single point, in the DFT code, 2 runs (65 atoms): 164 to 203 s each on 16 vCPUs (AMD EPYC).", "RPA+ single point on r²SCAN's orbitals, in the DFT code, 2 runs (65 atoms): 1,947 to 1,960 s each on 32 vCPUs (AMD EPYC).", "RPA+ single point on HSE06's orbitals, in the DFT code, 2 runs (65 atoms): 2,460 to 2,597 s each on 32 vCPUs (AMD EPYC).", "CCSD(T) within RPA+ single point on HSE06's orbitals, in the DFT code, 2 runs (65 atoms): 5,052 to 5,278 s each on 32 vCPUs (AMD EPYC)."]}